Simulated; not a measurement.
{"formula": "K3LuSb2O6", "space_group": "P-3m1", "property": "orbital make-up of the electronic states", "method": {"name": "r²SCAN, with Löwdin's projections of the states", "program": "our DFT code", "known_error": "In our tests on 61 crystals, our DFT code and VASP agreed within 0.05 eV on a centre and 1 point on a share nine times in ten, but another choice of orbitals often changes a share by 10 to 60% of itself, and typically moves a centre by 0.1 eV, or by 0.3 for an early metal's d and 0.7 for a metal's p."}, "notes": ["Our DFT code projects the states on free atoms' orbitals, made orthogonal by Löwdin's method, and our own script averages over energy, so counts and shares are approximate.", "A shell's centre is the mean energy of the middle 80% of its filled states, over all its element's atoms, and its marks are the means around their 10% and 90% points. Its count includes its share of the bonds, so a formally empty shell has one too.", "What a shell has below the lowest energy that is counted, as in the 2s bands of N, O and F, is left out, so its count can be short.", "Energies are from the valence-band top, and states are counted down to −12 eV, or −17 for K 3p and Sb 5s. A shell may have gaps between its marks, so its centre is a mean and needn't be a level. Weight in a distant band can pull a mark far out, and the centre too.", "The shares of the highest filled and the lowest empty state are means over any states that are degenerate with them. Those within 0.3 eV can differ, since a flatter band nearby can outweigh that state.", "The rest of the states lies in shells that aren't named, such as most elements' outer s, or in no orbital, as between the atoms. Most metals' empty p shells aren't projected on, so their neighbours' counts and shares take in part of that weight.", "The d shell of Lu is wide enough to take in part of the neighbours' states, so its weight in the filled states can be too high.", "r²SCAN puts Lu's filled 4f levels too high, so their centre is too shallow, and their share of the highest filled states can be too high.", "These states are calculated without spin–orbit coupling, which would split Lu 4f and Sb 5p.", "The remaining notes are on the crystal's structure and ground state.", "The gap in r²SCAN is typically 20 to 30% too narrow, by our tests."], "values": {"filled_shells": {"K 3p": {"electrons_per_atom": 6.0, "centre_eV": -12.47, "lower_mark_eV": -12.7, "upper_mark_eV": -12.3}, "Lu 5d": {"electrons_per_atom": 1.3, "centre_eV": -2.79, "lower_mark_eV": -4.7, "upper_mark_eV": -1.2}, "Lu 4f": {"electrons_per_atom": 14.0, "centre_eV": -2.07, "lower_mark_eV": -2.4, "upper_mark_eV": -1.5}, "Sb 5s": {"electrons_per_atom": 1.3, "centre_eV": -6.54, "lower_mark_eV": -7.9, "upper_mark_eV": -0.7}, "Sb 5p": {"electrons_per_atom": 1.8, "centre_eV": -3.23, "lower_mark_eV": -4.3, "upper_mark_eV": -0.8}, "O 2p": {"electrons_per_atom": 5.1, "centre_eV": -2.22, "lower_mark_eV": -4.7, "upper_mark_eV": -0.9}}, "shares_within_0.3_eV_of_the_valence_band_top_percent": {"O 2p": 59, "Sb 5p": 16, "Sb 5s": 13, "Lu 4f": 5, "Lu 5d": 1, "the rest": 5}, "shares_within_0.3_eV_of_the_conduction_band_bottom_percent": {"Sb 5p": 46, "O 2p": 17, "Lu 5d": 1, "the rest": 35}, "shares_of_the_highest_filled_state_percent": {"O 2p": 54, "Sb 5p": 19, "Sb 5s": 17, "Lu 4f": 5, "the rest": 5}, "shares_of_the_lowest_empty_state_percent": {"Sb 5p": 45, "O 2p": 15, "Lu 5d": 1, "the rest": 38}}, "structure": {"cell": {"a": 5.992, "c": 7.067}, "sites": [["K", "1a", 0, 0, 0], ["K", "2d", "1/3", "2/3", 0.3536], ["Lu", "1b", 0, 0, 0.5], ["Sb", "2d", "1/3", "2/3", 0.8203], ["O", "6i", 0.171, 0.829, 0.6869]], "relaxed_in": "r²SCAN", "starting_structure": "a guess, made by putting other elements into another crystal's structure, and relaxing or resizing it with learned potentials"}, "ground_state": {"method": "r²SCAN", "program": "our DFT code", "energy_above_hull_meV_per_atom": 0, "magnetic_order": "none"}, "notes_on_the_results": {"notes": ["The highest energy at which K 3p holds most of the states is −12.31 eV, and the next band begins 4.05 eV above that."]}, "run_times": {"this_property": ["Our DFT code, r²SCAN single point with density of states (12 atoms, 100 k-points, 968-point k-mesh for the density of states): 18 s on 16 vCPUs (Intel Xeon)."]}}